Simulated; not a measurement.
{"formula": "Sr3Bi2", "space_group": "R-3", "property": "Seebeck coefficient against doping and temperature", "of": {"carriers": "electrons"}, "method": {"name": "Boltzmann equation at a constant relaxation time, on r²SCAN's bands with spin–orbit coupling and without rVV10", "program": "The DFT code and BoltzTraP2 26.3.1", "known_error": "In our tests on 18 doped crystals with gaps under 1 eV in r²SCAN, it missed 76 measured coefficients by 24 μV/K in the median, and nine in ten by under 100."}, "notes": ["BoltzTraP2 interpolated the bands from 179 k-points that symmetry leaves distinct, and misses further points near the edges by about 2 meV.", "The undoped values hang on the gap, and the coefficient above all on the assumption that electrons and holes have the same relaxation time.", "Each mass is that of one parabolic band with as many electrons and the same conductivity or Seebeck coefficient. Those are of the electrons alone, and count the undoped crystal's own among them.", "The values without an axis are for grains of all orientations side by side.", "While one sign of carrier conducts, the coefficient depends on how the relaxation time changes with energy, and not on its length. The second set of values has scattering in proportion to the density of states, which in doped crystals missed measurements by more, nearly always falling short, and sometimes had the wrong sign.", "Doping only moves the Fermi level in the static crystal's bands, which is crude at 10²¹ per cm³. Phonon drag and polarons are left out, and whether the crystal can be so doped or so heated isn't calculated.", "The remaining notes are on the crystal's structure and ground state.", "The ground state's two gaps alone don't show whether spin–orbit coupling has inverted the bands."], "caution": "Some of these results are doubtful; see the notes after them.", "values": {"net_doping_per_cm3": [1e+18, 1e+19, 1e+20, 1e+21], "seebeck_coefficient_microvolt_per_K": {"300 K": [-281, -160, -59, -38], "600 K": [53, -143, -132, -57], "900 K": [95, 49, -152, -80]}, "seebeck_coefficient_with_scattering_by_density_of_states_microvolt_per_K": {"300 K": [-270, -122, 17, 53], "600 K": [33, -101, -28, 76], "900 K": [83, 57, -43, 55]}, "seebeck_coefficient_by_axis_microvolt_per_K": {"a": {"300 K": [-335, -185, -69, -34], "600 K": [-81, -222, -147, -55], "900 K": [-14, -71, -189, -80]}, "c": {"300 K": [-227, -127, -28, -56], "600 K": [163, -27, -89, -67], "900 K": [180, 161, -58, -81]}}, "conductivity_over_relaxation_time_1e18_per_ohm_m_s": {"300 K": [0.1, 0.87, 5.2, 16], "600 K": [0.61, 0.77, 3.7, 13], "900 K": [1.8, 1.7, 2.7, 11]}, "conductivity_over_relaxation_time_by_axis_1e18_per_ohm_m_s": {"a": {"300 K": [0.076, 0.74, 6.0, 19], "600 K": [0.41, 0.69, 4.2, 16], "900 K": [1.2, 1.2, 2.9, 13]}, "c": {"300 K": [0.16, 1.1, 3.5, 8.1], "600 K": [1.0, 0.93, 2.8, 7.5], "900 K": [3.0, 2.6, 2.3, 6.8]}}, "undoped_seebeck_coefficient_microvolt_per_K": {"300 K": 93, "600 K": 83, "900 K": 100}, "undoped_seebeck_coefficient_with_scattering_by_density_of_states_microvolt_per_K": {"300 K": 11, "600 K": 56, "900 K": 85}, "undoped_seebeck_coefficient_by_axis_microvolt_per_K": {"a": {"300 K": -52, "600 K": -48, "900 K": -7}, "c": {"300 K": 182, "600 K": 182, "900 K": 182}}, "undoped_conductivity_over_relaxation_time_1e18_per_ohm_m_s": {"300 K": 0.053, "600 K": 0.63, "900 K": 1.8}, "undoped_conductivity_over_relaxation_time_by_axis_1e18_per_ohm_m_s": {"a": {"300 K": 0.03, "600 K": 0.41, "900 K": 1.2}, "c": {"300 K": 0.099, "600 K": 1.1, "900 K": 3.1}}, "undoped_carriers_of_each_sign_per_cm3": {"300 K": 2.4e+17, "600 K": 3.9e+18, "900 K": 1.6e+19}, "fermi_level_above_the_conduction_band_bottom_eV": {"300 K": [-0.05, 0.02, 0.17, 0.3], "600 K": [-0.09, -0.03, 0.11, 0.29], "900 K": [-0.11, -0.09, 0.04, 0.27]}, "conductivity_mass_in_electron_masses": {"300 K": [0.31, 0.32, 0.54, 1.8], "600 K": [0.48, 0.5, 0.76, 2.2], "900 K": [0.92, 0.94, 1.1, 2.5]}, "seebeck_mass_in_electron_masses": {"300 K": [0.33, 0.31, 0.43, 1.3], "600 K": [0.4, 0.41, 0.56, 0.97], "900 K": [0.61, 0.62, 0.7, 0.94]}, "highest_power_factor_over_relaxation_time_1e10_W_per_m_K2_s": {"300 K": 4.0, "600 K": 7.3, "900 K": 10}, "doping_at_that_power_factor_per_cm3": {"300 K": 5e+20, "600 K": 3e+20, "900 K": 4e+20}, "seebeck_coefficient_at_that_power_factor_microvolt_per_K": {"300 K": -60, "600 K": -101, "900 K": -128}, "with_a_coefficient_of_at_least_100_microvolt_per_K": {"highest_power_factor_over_relaxation_time_1e10_W_per_m_K2_s": {"300 K": 2.2}, "doping_at_that_power_factor_per_cm3": {"300 K": 1e+19}, "seebeck_coefficient_at_that_power_factor_microvolt_per_K": {"300 K": -157}}, "gap_of_these_bands_eV": 0.19}, "structure": {"cell": {"a": 9.886, "c": 21.114}, "sites": [["Sr", "3a", 0, 0, 0], ["Sr", "6c", 0, 0, 0.1802], ["Sr", "18f", 0.0061, 0.2854, 0.4106], ["Bi", "18f", 0.0122, 0.3769, 0.58]], "relaxed_in": "r²SCAN+rVV10", "starting_structure": "a guess, made by putting other elements into another crystal's structure, and relaxing or resizing it with learned potentials"}, "ground_state": {"method": "r²SCAN+rVV10", "program": "dft", "energy_above_hull_meV_per_atom": 0, "magnetic_order": "none"}, "notes_on_the_results": {"notes": ["The undoped crystal's own electrons and holes change the coefficient by 10 μV/K or more up to 10¹⁸ per cm³ at 300 K, up to 10¹⁹ at 600 K and up to 10²⁰ at 900 K, and the second set's often at heavier doping and lower temperature too. Those values, of which some even have their sign reversed, hang on the gap, and on giving electrons and holes the same relaxation time. r²SCAN usually makes a gap too narrow. HSE06 gives these bands a gap of 0.25 eV.", "The bands have a gap of 0.19 eV, against a gap or overlap of under 0.05 eV without spin–orbit coupling.", "Within 0.3 eV of their bottom, the conduction bands have minima at Γ (one valley), at the zone-boundary point k = (0, 0.5, 1) (3 valleys, 0.23 eV higher) and at the zone-boundary point k = (0, 0, 1.5) (one valley, 0.25 eV higher). Here k is in the reciprocal axes of the conventional cell. Valleys with a barrier of under 15 meV between them count as one.", "If the real crystal has a gap, even HSE06 may leave it too narrow or closed, since the structure was relaxed without one, which can move the bonds that set it.", "The highest power factor is sought among the dopings of 10¹⁷ to 10²¹ per cm³ that give the coefficient the carriers' own sign, and leave the Fermi level within 0.5 eV of the gap. At 300 K its coefficient is under 100 μV/K in size, so the carriers' own conduction of heat would leave a poor thermoelectric.", "The remaining notes are on the crystal's structure and ground state.", "The ground state's bands, in r²SCAN+rVV10, touch or overlap only slightly, and that functional can close a real gap."]}, "run_times": {"this_property": ["r²SCAN single point (15 atoms, 3×3×3 k-mesh): 17 s on 4 vCPUs (Intel Xeon).", "r²SCAN single point (15 atoms, 162 k-points): 16 s on 16 vCPUs (Intel Xeon).", "r²SCAN single point with band energies, 3 runs (15 atoms, 80 k-points): from 8 s (bands at 3 k-points) to 34 s (bands at 90 k-points) on 16 vCPUs (Intel Xeon), summing to 57 s.", "r²SCAN+SOC single point with band energies, 4 runs (15 atoms, 98 k-points): from 40 s (bands at 14 k-points) to 1.8 min (bands at 66 k-points) on 16 vCPUs, summing to 4.9 min.", "BoltzTraP2, band interpolation and Boltzmann transport (15 atoms, 10 bands, 179 irreducible k-points): 5 s on 4 vCPUs (AMD EPYC).", "BoltzTraP2, band interpolation and search for valleys (15 atoms, 10 bands, 179 irreducible k-points): 3 s on 4 vCPUs (AMD EPYC).", "Together these used 1.7 vCPU-hours."]}}